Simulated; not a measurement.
{"property": "segregation of a dopant, solute or vacancy to a planar fault", "host": "Nb", "host_structure": "bcc", "fault": "coherent twin boundary on (1 1 2)", "guest": "Co on a site of Nb", "series": ["Guests on sites of Nb at the coherent twin boundary on (1 1 2) in bcc Nb"], "definition": "A segregation energy is that of the cell with the guest at a site, less that with it at the reference, 8.8 Å from the fault's middle. A negative one means that the fault binds the guest. The crystal is mirrored across the boundary. As the clean fault relaxed, its two sides moved 0.5 Å sideways from the ideal structure's.", "method": "r²SCAN, with plane waves and PAW, in a fixed periodic cell of 156 sites, in which the faults lie 18 Å apart and the guest 9.3 Å from its images. The learned potential PET-MAD, which knows no charge, relaxed 15 starts, with the guest or its neighbours pushed off each site. r²SCAN relaxed every atom, from each ideal site, keeping each start's symmetry, with each grain's centre held sideways. The plane waves faded out smoothly about a cutoff of 510 eV, with Gaussian smearing of 0.2 eV, and energies are taken to zero width. It was relaxed on 4×4×1 k-points, and its energy is on 7×6×2 (generalised). The DFT code's search for lower electronic states ran on each final structure, on the coarser mesh, and included magnetic ones. PBEsol and RPBE repeated the main sites as single points on r²SCAN's structures, at 390 and 390 eV. The structures were scaled by 0.991 for PBEsol and 1.008 for RPBE, which brings the pure host to that functional's own volume. There is no spin–orbit coupling, and no vibration or temperature. Neighbours are listed out to 3.49 Å, or to 1.22 times the nearest one's distance if that is more.", "known_errors": "These segregation energies haven't been checked against measurements. Wider or longer cells, or denser k-meshes, moved the energies of ten substitutional solutes in nonmagnetic elemental metals by 0.005 eV (5%) on average, and at most by 0.02. Larger cells weren't tried in compounds. A search with three times the starts and no symmetry changed one of 13 cases drawn at random, none of them an interstitial, by over 0.01 eV. That was Ni in TiN, by 0.06, which can leave its site in several directions. A metal's expansion is an estimate, corrected by the finer mesh's stress and a guessed stiffness, and can differ by 0.05 Å from its relaxed structure's.", "doubts": ["Some of these results are doubtful; see the notes after them."], "segregation_energy_on_the_site_nearest_the_fault's_middle_eV": {"r2SCAN": 0.071, "PBEsol": 0.037, "RPBE": 0.027}, "agreement": "The methods agree on the sign. They span 0.044, or 98% of their mean size.", "lowest_site_near_the_fault": {"height_ang": -2.06, "segregation_energy_eV": {"r2SCAN": 0.018, "PBEsol": 0.112, "RPBE": 0.067}}, "sites": [{"height_ang": -0.68, "segregation_energy_eV": {"r2SCAN": 0.071, "PBEsol": 0.037, "RPBE": 0.027}, "r2SCAN": {"without_the_guest": {"neighbours_ang": "1 Nb at 2.805, 2 Nb at 2.842, 2 Nb at 2.861, 1 Nb at 2.908, 4 Nb at 3.060, 1 Nb at 3.242, 2 Nb at 3.380", "bader_charge_e": 0.01}, "neighbours_ang": "1 Nb at 2.709, 1 Nb at 2.719, 2 Nb at 2.737, 1 Nb at 2.769, 1 Nb at 2.824, 2 Nb at 2.985, 2 Nb at 3.119, 1 Nb at 3.192, 2 Nb at 3.322", "move_off_the_site_ang": 0.14, "bader_charge_e": -0.88, "moment_muB": 1.43, "segregation_on_the_coarser_mesh_eV": 0.089}}, {"height_ang": -2.06, "segregation_energy_eV": {"r2SCAN": 0.018, "PBEsol": 0.112, "RPBE": 0.067}, "r2SCAN": {"without_the_guest": {"neighbours_ang": "1 Nb at 2.805, 1 Nb at 2.829, 4 Nb at 2.844, 2 Nb at 2.861, 1 Nb at 3.287, 2 Nb at 3.299, 2 Nb at 3.380", "bader_charge_e": -0.03}, "neighbours_ang": "1 Nb at 2.731, 1 Nb at 2.767, 3 Nb at 2.776, 1 Nb at 2.783, 2 Nb at 2.797, 1 Nb at 3.221, 2 Nb at 3.279, 2 Nb at 3.393", "move_off_the_site_ang": 0.06, "bader_charge_e": -0.88, "moment_muB": 1.54, "segregation_on_the_coarser_mesh_eV": 0.024}}, {"height_ang": -3.38, "segregation_energy_eV": {"r2SCAN": 0.095}, "r2SCAN": {"without_the_guest": {"neighbours_ang": "2 Nb at 2.846, 1 Nb at 2.851, 2 Nb at 2.861, 2 Nb at 2.866, 1 Nb at 2.908, 1 Nb at 3.242, 2 Nb at 3.289, 2 Nb at 3.299, 1 Nb at 3.320", "bader_charge_e": 0.02}, "neighbours_ang": "1 Nb at 2.773, 3 Nb at 2.794, 2 Nb at 2.801, 1 Nb at 2.808, 1 Nb at 2.825, 1 Nb at 3.234, 2 Nb at 3.272, 2 Nb at 3.290, 1 Nb at 3.304", "move_off_the_site_ang": 0.02, "bader_charge_e": -0.86, "moment_muB": 1.48, "segregation_on_the_coarser_mesh_eV": 0.103}}, {"height_ang": -7.44, "segregation_energy_eV": {"r2SCAN": -0.022}, "r2SCAN": {"without_the_guest": {"neighbours_ang": "5 Nb at 2.859, 3 Nb at 2.866, 1 Nb at 3.295, 4 Nb at 3.304, 1 Nb at 3.319", "bader_charge_e": 0.0}, "neighbours_ang": "1 Nb at 2.770, 5 Nb at 2.793, 1 Nb at 2.796, 1 Nb at 2.804, 1 Nb at 3.280, 3 Nb at 3.299, 2 Nb at 3.304", "move_off_the_site_ang": 0.0, "bader_charge_e": -0.89, "moment_muB": 1.46, "segregation_on_the_coarser_mesh_eV": -0.018}}, {"height_ang": -8.78, "role": "the reference", "stands_at_eV": 0.0, "r2SCAN": {"without_the_guest": {"neighbours_ang": "8 Nb at 2.861, 6 Nb at 3.305", "bader_charge_e": 0.0}, "neighbours_ang": "2 Nb at 2.777, 4 Nb at 2.792, 2 Nb at 2.802, 2 Nb at 3.288, 4 Nb at 3.301", "move_off_the_site_ang": 0.0, "bader_charge_e": -0.89, "moment_muB": 1.45}}], "relaxation_volume_at_the_reference_from_the_cell's_pressure_r2SCAN_ang3": -7.3, "clean_fault_r2SCAN": {"energy_mJ_per_m2": 239, "expansion_along_the_normal_ang": 0.03, "volume_for_each_site_ang3": 18.06}, "perfect_crystal_r2SCAN": {"space_group": "Im-3m (229)", "unstrained_cell_to_which_the_indices_refer": {"a_ang": 3.304, "b_ang": 3.304, "c_ang": 3.304, "alpha": 90.0, "beta": 90.0, "gamma": 90.0}, "bulk_modulus_at_fixed_shape_and_sites_GPa": 174}, "structures_r2SCAN": {"about": "The atoms are those nearest the guest, in Å from it, with z along the fault's normal.", "cell_ang": [[0.0, -9.344, 0.0], [8.583, 4.672, 0.0], [0.0, 0.0, 35.13]], "at_a_height_of_-0.68_ang": ["Co 0.000 0.000 0.000", "Nb -0.972 0.000 -2.529", "Nb -2.718 0.000 0.089", "Nb 0.890 -2.275 -1.234", "Nb 0.890 2.275 -1.234", "Nb -0.432 0.000 2.735", "Nb 2.821 0.000 0.116", "Nb -1.305 2.281 1.414", "Nb -1.305 -2.281 1.414", "Nb 1.535 -2.296 1.449", "Nb 1.535 2.296 1.449", "Nb 1.889 0.000 -2.573", "Nb -1.950 2.369 -1.273", "Nb -1.950 -2.369 -1.273", "Nb 2.436 0.000 2.888", "Nb -3.328 0.000 2.812", "Nb 0.001 -2.336 -3.911", "Nb 0.001 2.336 -3.911", "Nb 3.774 -2.323 -1.244", "Nb 3.774 2.323 -1.244", "Nb -3.844 0.000 -2.582", "Nb 0.082 4.672 0.117", "Nb 0.463 -2.313 4.134", "Nb 0.463 2.313 4.134", "Nb -4.181 2.337 1.452", "Nb -4.181 -2.337 1.452"], "at_the_reference": ["Co 0.000 0.000 0.000", "Nb 0.925 0.000 2.619", "Nb -0.925 0.000 -2.619", "Nb 0.932 -2.283 -1.308", "Nb -0.932 2.283 1.308", "Nb 0.932 2.283 -1.308", "Nb -0.932 -2.283 1.308", "Nb 2.802 0.000 -0.003", "Nb -2.802 0.000 0.003", "Nb 1.902 0.000 -2.681", "Nb -1.902 0.000 2.681", "Nb 1.908 -2.341 1.334", "Nb -1.908 2.341 -1.334", "Nb 1.908 2.341 1.334", "Nb -1.908 -2.341 -1.334", "Nb -0.002 -2.336 4.023", "Nb 0.002 -2.336 -4.023", "Nb -0.002 2.336 4.023", "Nb 0.002 2.336 -4.023", "Nb 3.809 0.000 2.680", "Nb -3.809 0.000 -2.680", "Nb -3.814 2.348 1.329", "Nb 3.814 -2.348 -1.329", "Nb -3.814 -2.348 1.329", "Nb 3.814 2.348 -1.329", "Nb 0.000 4.672 0.000"]}, "notes_on_the_results": {"doubts": ["In PBEsol the largest moments at the main sites are 0, 0 and 0 μB, unlike r²SCAN's, so its energies are of another magnetic state.", "In RPBE the largest moments at the main sites are 0.28, 0 and 0.86 μB, unlike r²SCAN's, so its energies are of another magnetic state."]}, "run_times": ["r²SCAN relaxation of the perfect crystal, in the DFT code (1 atoms): 10 s on 8 vCPUs (AMD EPYC).", "a search of a boundary's structures on the learned potential PET-MAD (26 atoms): 52 s on 16 vCPUs (AMD EPYC).", "r²SCAN relaxation of a fault, with single points of it and of the perfect crystal, in the DFT code (26 atoms): 2,596 s on 16 vCPUs (Intel Xeon).", "a search of a guest's sites and forms on the learned potential PET-MAD (156 atoms): 36 s on 16 vCPUs (Intel Xeon).", "r²SCAN runs of the wide cell without a guest, in the DFT code, 2 runs (156 atoms): 242 to 1,792 s each on 16 vCPUs (AMD EPYC, AMD EPYC 9755).", "r²SCAN relaxation and single point of a guest at one site, in the DFT code (156 atoms): 4,572 s on 32 vCPUs (Intel Xeon).", "r²SCAN relaxation and single point of a guest at one site, in the DFT code, 4 runs (156 atoms): 124 to 149 s each on one H100.", "PBEsol search for the perfect crystal's volume, in the DFT code (1 atoms): 4 s on 8 vCPUs (AMD EPYC).", "PBEsol single points on r²SCAN's structures, in the DFT code, 3 runs (156 atoms): 47 to 53 s each on one H100.", "RPBE search for the perfect crystal's volume, in the DFT code (1 atoms): 4 s on 8 vCPUs (AMD EPYC).", "RPBE single points on r²SCAN's structures, in the DFT code, 3 runs (156 atoms): 53 to 88 s each on one H100."]}